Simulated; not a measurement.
{"material": "P-3m1 Ge₂Sb₂Te₅(0001) on Cmcm DyCl₃(010)", "family": "junctions of semiconductors and insulators", "design": {"substrate": "DyCl3", "film": "Ge2Sb2Te5", "fit": 1}, "method": "One abrupt interface between two stoichiometric slabs in vacuum, at 0 K, with the film strained to the substrate. Indices are on the axes of each space group's standard setting. Each crystal was relaxed beforehand in r²SCAN+rVV10 in VASP. The learned potential PET-MAD ranked its faces and endings, and with D3 chose the arrangement, and but for magnetic metals and some other magnets set the film's thinning and inner displacements and each slab's far face, which DFT holds as they are. r²SCAN+rVV10 in our DFT code (PAW, 480 eV, dipole correction) relaxed up to 6 Å on each side of the interface, and the same atoms of each slab alone, for up to three pairs of endings. The values are those of the pair with the highest work of separation less the cost of its two cuts, which is the potential's less what the bare slabs gain in DFT. Band edges are those of the unstrained bulk crystals in HSE06, plus any spin–orbit shift from r²SCAN in VASP, lined up by the atoms' potentials in each slab's middle, and followed to the interface along any field there.", "check_against_measurements": {"summary": "The valence offsets were compared with published measurements on 103 pairs, whatever face was measured, and the conduction offsets on 40, many of them derived from measured gaps. They were 0.91 and 0.93 eV off (root mean square). Half of the valence offsets were within 0.38 eV, but 19 missed by over 1 eV, and the worst by 3.9 eV. Sorted afterwards, those with a face that is said to be made neutral by a partly filled plane, or with a warning of a field, did no better than predicting no change, and those with a gap of over 6 eV were about 1.2 eV off. The work and the dipole are unchecked. About a fifth of the library was added after this comparison: most of its magnets, ordered alloys and semimetals, every crystal of over 24 atoms, and those with Pr, Nd or a noble gas.", "properties": {"valence offset": {"bar": "missed, with a mean error in a change of 0.92 eV, against a bar of 0.35 and 1.76 for predicting no change", "least_change_taken_as_resolved": "0.95 eV"}, "conduction offset": {"bar": "missed, with a mean error in a change of 0.70 eV, against a bar of 0.35 and 1.42 for predicting no change", "least_change_taken_as_resolved": "0.95 eV"}}}, "known_limit": "Where our DFT code holds a lanthanide's 4f shell in the core, it uses pslibrary's PAW files with an added f projector. That projector was set by agreement with VASP, so a repeat in VASP isn't wholly independent.", "warnings": ["Spin–orbit coupling may close or invert Ge₂Sb₂Te₅'s gap, which these edges don't allow for, so they may be out by a few tenths of an eV.", "The 4f electrons of Dy are held in the core, as for a trivalent atom, by pslibrary's PAW files with an added f projector that was set by agreement with VASP.", "Ge₂Sb₂Te₅ is a small ordered cell, which stands for a crystal whose mixed atoms are usually disordered. Its gap and band edges may differ from a random one's by a few tenths of an eV.", "Nothing tests how far the two crystals would react in time, or whether this interface could be grown. Other faces, endings or oxygen contents can give very different values."], "substrate": {"formula": "DyCl3", "space_group": "Cmcm", "lattice_lengths_A": [3.777, 11.799, 8.463], "face": "(010)", "cells_in_the_ending": 1, "outer_planes_before_relaxing": "Cl, Cl₂ at 0.7 Å, Dy₂ at 1.9 Å", "on_the_relaxed_bare_face": "each element's outermost atom lies at a depth of 0.0 Å for Cl and 1.8 Å for Dy", "hse06_gap_eV": 4.78, "r2scan_rvv10_gap_without_spin_orbit_coupling_eV": 3.98, "spin_orbit_coupling_included": true, "bare_ionisation_energy_eV": 8.35, "bare_electron_affinity_eV": 3.57}, "film": {"formula": "Ge2Sb2Te5", "space_group": "P-3m1", "lattice_lengths_A": [4.243, 4.243, 17.33], "face": "(0001)", "cells_in_the_ending": 1, "outer_planes_before_relaxing": "Te, Sb at 1.7 Å", "on_the_relaxed_bare_face": "each element's outermost atom lies at a depth of 0.0 Å for Te, 1.7 Å for Sb and 5.3 Å for Ge", "note": "The lattice lengths are the unstrained crystal's, and the bare levels the strained film's.", "hse06_gap_eV": 0.33, "r2scan_rvv10_gap_without_spin_orbit_coupling_eV": 0.37, "spin_orbit_coupling_included": true, "bare_ionisation_energy_eV": 4.75, "bare_electron_affinity_eV": 4.41}, "fit": "4 cells of Ge₂Sb₂Te₅(0001) on 2 of DyCl₃(010), with [1-100] along [100], in 63.9 Å² and 136 atoms; the film is strained by +2.8% and −0.3% in the plane and −1.1% along its normal", "values": {"valence_offset_eV": 3.67, "conduction_offset_eV": -0.78, "work_of_separation_J_per_m2": 0.2, "shortest_distance_across_A": 3.74, "interface_dipole_eV": 0.07, "alignment": "straddling (type I), with the lower conduction edge in Ge₂Sb₂Te₅ and the higher valence edge in Ge₂Sb₂Te₅"}, "standard_errors": {}, "definitions": {"valence_offset_eV": "The film's valence edge less the substrate's.", "conduction_offset_eV": "The film's conduction edge less the substrate's.", "work_of_separation_J_per_m2": "The energy to part the interface into two relaxed slabs, with the film still strained.", "shortest_distance_across_A": "The shortest distance between an atom of the substrate and one of the film.", "interface_dipole_eV": "How far joining raises the film's levels against the substrate's, from where a common vacuum level puts them."}, "search": ["the learned potential PET-MAD, with D3's dispersion, relaxed 32 placings, and has a work of separation of 0.21 J/m² for this one", "DyCl₃ ends, before relaxing and in one cell of its face, in Cl, Cl₂ at 0.7 Å, Dy₂ at 1.9 Å", "Ge₂Sb₂Te₅ ends, before relaxing and in one cell of its face, in Te, Sb at 1.7 Å", "the potential has no spin, and was given Y in place of Dy"], "other_endings": [], "bonding": "shortest distance across 3.74 Å (Te–Cl, the film's atom first); contacts within 1.17 times their covalent radii and 0.7 Å of both atoms' shortest: none", "structure": {"cell_A": [[7.554, 0.0, 0.0], [0.0, 8.463, 0.0], [0.0, 0.0, 69.12]], "symbols": "Cl Cl Cl Dy Dy Cl Cl Cl Cl Cl Cl Dy Dy Cl Cl Cl Cl Cl Cl Dy Dy Cl Cl Cl Cl Cl Cl Dy Dy Cl Cl Cl Cl Cl Cl Dy Dy Cl Cl Cl Cl Cl Cl Dy Dy Cl Cl Cl Cl Cl Cl Dy Dy Cl Cl Cl Cl Cl Cl Dy Dy Cl Cl Cl Te Sb Te Ge Te Ge Te Sb Te Te Sb Te Ge Te Ge Te Sb Te Te Sb Te Ge Te Ge Te Sb Te Te Sb Te Ge Te Ge Te Sb Te Te Sb Te Ge Te Ge Te Sb Te Te Sb Te Ge Te Ge Te Sb Te Te Sb Te Ge Te Ge Te Sb Te Te Sb Te Ge Te Ge Te Sb Te", "substrate_atoms": 64, "positions_from_the_learned_potential_A": [[1.89, 2.12, 6.62], [3.78, 7.88, 7.35], [3.78, 4.81, 7.35], [7.55, 2.12, 8.46], [1.89, 6.35, 8.68], [1.89, 0.56, 9.77], [1.89, 3.67, 9.77], [3.78, 6.35, 10.53], [0.0, 2.12, 12.54], [1.89, 7.9, 13.27], [1.89, 4.8, 13.27], [1.89, 2.12, 14.39], [0.0, 6.35, 14.56], [0.0, 0.56, 15.68], [0.0, 3.67, 15.68], [1.89, 6.35, 16.41], [1.89, 2.12, 18.44], [3.78, 7.9, 19.17], [3.78, 4.8, 19.17], [0.0, 2.12, 20.29], [1.89, 6.35, 20.45], [1.89, 0.56, 21.58], [1.89, 3.67, 21.58], [3.78, 6.35, 22.31], [7.55, 2.12, 24.32], [1.89, 7.9, 25.07], [1.88, 4.79, 25.07], [1.89, 2.12, 26.16], [7.55, 6.35, 26.37], [0.0, 0.57, 27.49], [0.0, 3.65, 27.52], [1.9, 6.35, 28.21], [5.67, 2.12, 6.62], [0.0, 7.88, 7.35], [7.55, 4.81, 7.35], [3.78, 2.12, 8.46], [5.66, 6.35, 8.68], [5.67, 0.56, 9.77], [5.67, 3.67, 9.77], [7.55, 6.35, 10.53], [3.78, 2.12, 12.54], [5.67, 7.9, 13.27], [5.67, 4.8, 13.27], [5.67, 2.12, 14.39], [3.78, 6.35, 14.56], [3.78, 0.56, 15.68], [3.78, 3.67, 15.68], [5.67, 6.35, 16.41], [5.67, 2.12, 18.44], [0.0, 7.9, 19.17], [0.0, 4.8, 19.17], [3.78, 2.12, 20.29], [5.67, 6.35, 20.45], [5.67, 0.56, 21.58], [5.67, 3.67, 21.58], [7.55, 6.35, 22.31], [3.78, 2.12, 24.32], [5.66, 7.9, 25.07], [5.68, 4.8, 25.07], [5.67, 2.12, 26.16], [3.78, 6.35, 26.34], [3.78, 0.59, 27.5], [3.78, 3.66, 27.48], [5.65, 6.35, 28.21], [6.47, 7.77, 62.5], [5.17, 5.67, 60.82], [0.12, 5.66, 58.83], [6.36, 7.79, 57.19], [5.12, 5.66, 55.48], [0.06, 5.67, 53.78], [6.37, 7.77, 52.14], [5.09, 5.67, 50.13], [0.05, 5.66, 48.45], [6.41, 7.77, 45.37], [5.13, 5.67, 43.7], [0.09, 5.66, 41.69], [6.36, 7.79, 40.05], [5.12, 5.66, 38.35], [0.06, 5.67, 36.64], [6.34, 7.78, 35.01], [5.05, 5.66, 33.01], [7.55, 5.65, 31.35], [6.47, 3.54, 62.5], [5.17, 1.44, 60.82], [0.12, 1.43, 58.83], [6.36, 3.56, 57.19], [5.12, 1.42, 55.48], [0.06, 1.44, 53.78], [6.37, 3.54, 52.14], [5.09, 1.44, 50.13], [0.05, 1.43, 48.45], [6.41, 3.54, 45.37], [5.13, 1.44, 43.7], [0.09, 1.43, 41.69], [6.36, 3.56, 40.05], [5.12, 1.42, 38.35], [0.06, 1.44, 36.64], [6.35, 3.54, 35.01], [5.04, 1.44, 32.99], [0.0, 1.43, 31.32], [2.69, 1.42, 62.5], [1.39, 7.79, 60.82], [3.9, 7.77, 58.83], [2.58, 1.44, 57.19], [1.34, 7.77, 55.48], [3.84, 7.79, 53.78], [2.59, 1.42, 52.14], [1.31, 7.79, 50.13], [3.83, 7.77, 48.45], [2.63, 1.42, 45.37], [1.35, 7.78, 43.7], [3.87, 7.77, 41.69], [2.58, 1.44, 40.05], [1.34, 7.77, 38.35], [3.84, 7.79, 36.64], [2.58, 1.42, 35.01], [1.28, 7.78, 33.01], [3.78, 7.78, 31.32], [2.69, 5.66, 62.5], [1.39, 3.55, 60.82], [3.9, 3.54, 58.83], [2.58, 5.67, 57.19], [1.34, 3.54, 55.48], [3.84, 3.56, 53.78], [2.59, 5.66, 52.14], [1.31, 3.56, 50.13], [3.83, 3.54, 48.45], [2.63, 5.66, 45.37], [1.35, 3.55, 43.7], [3.87, 3.54, 41.69], [2.58, 5.67, 40.05], [1.34, 3.54, 38.35], [3.84, 3.56, 36.64], [2.56, 5.66, 35.01], [1.27, 3.55, 33.01], [3.78, 3.55, 31.31]], "relaxed_positions_A": [[1.89, 2.12, 6.62], [3.78, 7.88, 7.35], [3.78, 4.81, 7.35], [7.55, 2.12, 8.46], [1.89, 6.35, 8.68], [1.89, 0.56, 9.77], [1.89, 3.67, 9.77], [3.78, 6.35, 10.53], [0.0, 2.12, 12.54], [1.89, 7.9, 13.27], [1.89, 4.8, 13.27], [1.89, 2.12, 14.39], [0.0, 6.35, 14.56], [0.0, 0.56, 15.68], [0.0, 3.67, 15.68], [1.89, 6.35, 16.41], [1.89, 2.12, 18.44], [3.78, 7.9, 19.17], [3.78, 4.8, 19.17], [0.0, 2.12, 20.29], [1.89, 6.35, 20.45], [1.89, 0.56, 21.58], [1.89, 3.67, 21.58], [3.78, 6.35, 22.31], [7.55, 2.12, 24.32], [1.89, 7.91, 25.06], [1.88, 4.79, 25.06], [1.89, 2.12, 26.17], [7.55, 6.35, 26.37], [0.0, 0.57, 27.48], [0.0, 3.65, 27.51], [1.9, 6.35, 28.2], [5.67, 2.12, 6.62], [0.0, 7.88, 7.35], [7.55, 4.81, 7.35], [3.78, 2.12, 8.46], [5.66, 6.35, 8.68], [5.67, 0.56, 9.77], [5.67, 3.67, 9.77], [7.55, 6.35, 10.53], [3.78, 2.12, 12.54], [5.67, 7.9, 13.27], [5.67, 4.8, 13.27], [5.67, 2.12, 14.39], [3.78, 6.35, 14.56], [3.78, 0.56, 15.68], [3.78, 3.67, 15.68], [5.67, 6.35, 16.41], [5.67, 2.12, 18.44], [0.0, 7.9, 19.17], [0.0, 4.8, 19.17], [3.78, 2.12, 20.29], [5.67, 6.35, 20.45], [5.67, 0.56, 21.58], [5.67, 3.67, 21.58], [7.55, 6.35, 22.31], [3.78, 2.12, 24.32], [5.66, 7.91, 25.06], [5.68, 4.79, 25.06], [5.67, 2.12, 26.17], [3.78, 6.35, 26.35], [3.78, 0.58, 27.49], [3.78, 3.67, 27.46], [5.65, 6.35, 28.2], [6.45, 7.78, 62.53], [5.16, 5.67, 60.85], [0.11, 5.66, 58.86], [6.34, 7.79, 57.22], [5.11, 5.66, 55.51], [0.05, 5.68, 53.81], [6.35, 7.78, 52.16], [5.07, 5.68, 50.16], [0.04, 5.66, 48.48], [6.4, 7.78, 45.4], [5.11, 5.67, 43.72], [0.08, 5.66, 41.72], [6.34, 7.79, 40.08], [5.11, 5.66, 38.37], [0.05, 5.68, 36.67], [6.34, 7.78, 35.0], [5.05, 5.67, 33.02], [7.55, 5.64, 31.35], [6.45, 3.54, 62.53], [5.16, 1.44, 60.85], [0.11, 1.43, 58.86], [6.34, 3.56, 57.22], [5.11, 1.43, 55.51], [0.05, 1.45, 53.81], [6.35, 3.54, 52.16], [5.07, 1.44, 50.16], [0.04, 1.43, 48.48], [6.4, 3.54, 45.4], [5.11, 1.44, 43.72], [0.08, 1.43, 41.72], [6.34, 3.56, 40.08], [5.11, 1.43, 38.37], [0.05, 1.45, 36.67], [6.34, 3.54, 35.0], [5.05, 1.44, 33.0], [0.01, 1.42, 31.31], [2.68, 1.43, 62.53], [1.38, 7.79, 60.85], [3.88, 7.78, 58.86], [2.57, 1.45, 57.22], [1.33, 7.78, 55.51], [3.83, 7.79, 53.81], [2.58, 1.43, 52.16], [1.3, 7.79, 50.16], [3.81, 7.78, 48.48], [2.62, 1.43, 45.4], [1.34, 7.79, 43.72], [3.85, 7.78, 41.72], [2.57, 1.45, 40.08], [1.33, 7.78, 38.37], [3.83, 7.79, 36.67], [2.57, 1.42, 35.0], [1.28, 7.79, 33.01], [3.78, 7.78, 31.33], [2.68, 5.66, 62.53], [1.38, 3.56, 60.85], [3.88, 3.55, 58.86], [2.57, 5.68, 57.22], [1.33, 3.54, 55.51], [3.83, 3.56, 53.81], [2.58, 5.66, 52.16], [1.3, 3.56, 50.16], [3.81, 3.55, 48.48], [2.62, 5.66, 45.4], [1.34, 3.56, 43.72], [3.85, 3.55, 41.72], [2.57, 5.68, 40.08], [1.33, 3.54, 38.37], [3.83, 3.56, 36.67], [2.56, 5.66, 35.0], [1.28, 3.55, 33.02], [3.78, 3.55, 31.31]], "largest_force_eV_per_A": 0.039}, "run_times": ["structure search with the learned potential PET-MAD and D3 (136 atoms): 142 s on 16 vCPUs (AMD EPYC).", "r²SCAN+rVV10 potentials and edges of a bulk crystal in our DFT code, 2 runs (8 to 9 atoms): 7 to 9 s each on 16 vCPUs (AMD EPYC).", "HSE06 band edges of a bulk crystal in our DFT code (8 atoms): 21 s on 16 vCPUs (AMD EPYC).", "HSE06 band edges of a bulk crystal in our DFT code (9 atoms): 17 s on 16 vCPUs (AMD EPYC).", "r²SCAN+rVV10 relaxation of a slab in our DFT code, 3 runs (64 to 136 atoms): 18 to 244 s each on 16 vCPUs (AMD EPYC, Intel Xeon).", "r²SCAN+rVV10 single point of a slab in our DFT code, 3 runs (64 to 136 atoms): 48 to 466 s each on 16 vCPUs (AMD EPYC, Intel Xeon)."]}